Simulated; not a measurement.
{"formula": "Y3Rh9Zn3Si2", "space_group": "P-62m", "property": "Bader charges", "method": {"name": "r²SCAN, with Bader's analysis of the density", "program": "our DFT code", "known_error": "In our tests on over 100 crystals, our DFT code's and VASP's mean charges of an element differed by 0.01 e in the median, and by about 0.3 e at most, in perchlorates, where our DFT code's match a calculation with all the electrons."}, "notes": ["Sites are numbered by element in the order of the structure's list, and are given only where an element's atoms differ by 0.05 e or more.", "A Bader charge is not an oxidation state: in a salt it's usually smaller, and in an alloy it also counts how the atoms share the space.", "Our own script averages the atoms' charges, and gives any maximum of the density on a bond between two like atoms of a non-metal or metalloid to those atoms.", "Electrons between the atoms, as in an electride, count as an atom's unless the density has a maximum there."], "structure": {"cell": {"a": 9.617, "c": 3.319}, "sites": [["Y", "3f", 0.3949, 0, 0], ["Rh", "3g", 0.1646, 0, 0.5], ["Rh", "6k", 0.1778, 0.7026, 0.5], ["Zn", "3f", 0.7647, 0, 0], ["Si", "2c", "1/3", "2/3", 0]], "relaxed_in": "r²SCAN", "starting_structure": "a guess, made by putting other elements into another crystal's structure, and relaxing or resizing it with learned potentials"}, "values": {"mean_charges_e": {"Y": 1.7, "Rh": -0.85, "Zn": 0.29, "Si": 0.82}, "charges_of_unlike_sites_e": {"Rh1": -0.67, "Rh2": -0.94}, "mean_basin_volumes_Å3": {"Y": 13.5, "Rh": 18.7, "Zn": 12.2, "Si": 10.1}}, "ground_state": {"method": "r²SCAN", "program": "our DFT code", "energy_above_hull_meV_per_atom": 5, "magnetic_order": "none"}, "run_times": {"this_property": ["Our DFT code, r²SCAN single point with Bader charges (17 atoms, 375 k-points): 87 s on 4 vCPUs (AMD EPYC)."]}}